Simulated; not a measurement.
{"material": "P2₁/m ZrSe₃(001) on P6₃/mmc CuScO₂(11-20)", "family": "junctions of semiconductors and insulators", "design": {"substrate": "CuScO2", "film": "ZrSe3", "fit": 1}, "method": "One abrupt interface between two stoichiometric slabs in vacuum, at 0 K, with the film strained to the substrate. Indices are on the axes of each space group's standard setting. Each crystal was relaxed beforehand in r²SCAN+rVV10 in VASP. The learned potential PET-MAD ranked its faces and endings, and with D3 chose the arrangement, and but for magnetic metals and some other magnets set the film's thinning and inner displacements and each slab's far face, which DFT holds as they are. r²SCAN+rVV10 in our DFT code (PAW, 480 eV, dipole correction) relaxed up to 6 Å on each side of the interface, and the same atoms of each slab alone, for up to three pairs of endings. The values are those of the pair with the highest work of separation less the cost of its two cuts, which is the potential's less what the bare slabs gain in DFT. Band edges are those of the unstrained bulk crystals in HSE06, plus any spin–orbit shift from r²SCAN in VASP, lined up by the atoms' potentials in each slab's middle, and followed to the interface along any field there.", "check_against_measurements": {"summary": "The valence offsets were compared with published measurements on 103 pairs, whatever face was measured, and the conduction offsets on 40, many of them derived from measured gaps. They were 0.91 and 0.93 eV off (root mean square). Half of the valence offsets were within 0.38 eV, but 19 missed by over 1 eV, and the worst by 3.9 eV. Sorted afterwards, those with a face that is said to be made neutral by a partly filled plane, or with a warning of a field, did no better than predicting no change, and those with a gap of over 6 eV were about 1.2 eV off. The work and the dipole are unchecked. About a fifth of the library was added after this comparison: most of its magnets, ordered alloys and semimetals, every crystal of over 24 atoms, and those with Pr, Nd or a noble gas.", "properties": {"valence offset": {"bar": "missed, with a mean error in a change of 0.92 eV, against a bar of 0.35 and 1.76 for predicting no change", "least_change_taken_as_resolved": "0.95 eV"}, "conduction offset": {"bar": "missed, with a mean error in a change of 0.70 eV, against a bar of 0.35 and 1.42 for predicting no change", "least_change_taken_as_resolved": "0.95 eV"}}}, "warnings": ["Nothing tests how far the two crystals would react in time, or whether this interface could be grown. Other faces, endings or oxygen contents can give very different values."], "caution": "Some of these results are doubtful; see the notes after them.", "substrate": {"formula": "CuScO2", "space_group": "P6_3/mmc", "lattice_lengths_A": [3.212, 3.212, 11.378], "face": "(11-20)", "cells_in_the_ending": 1, "outer_planes_before_relaxing": "Cu₂Sc₂O₄, Cu₂Sc₂O₄ at 1.6 Å", "on_the_relaxed_bare_face": "each element's outermost atom lies at a depth of 0.0 Å for O, 0.1 Å for Sc and 0.1 Å for Cu", "hse06_gap_eV": 3.65, "r2scan_rvv10_gap_without_spin_orbit_coupling_eV": 2.55, "spin_orbit_coupling_included": true, "bare_ionisation_energy_eV": 4.91, "bare_electron_affinity_eV": 1.25}, "film": {"formula": "ZrSe3", "space_group": "P2_1/m", "lattice_lengths_A": [5.418, 3.761, 9.544], "face": "(001)", "cells_in_the_ending": 1, "outer_planes_before_relaxing": "Se₂, Zr at 1.7 Å, Se at 2.6 Å", "on_the_relaxed_bare_face": "each element's outermost atom lies at a depth of 0.0 Å for Se and 1.6 Å for Zr", "note": "The lattice lengths are the unstrained crystal's, and the bare levels the strained film's.", "hse06_gap_eV": 0.95, "r2scan_rvv10_gap_without_spin_orbit_coupling_eV": 0.56, "spin_orbit_coupling_included": true, "bare_ionisation_energy_eV": 5.72, "bare_electron_affinity_eV": 4.78}, "fit": "3 cells of ZrSe₃(001) on 1 of CuScO₂(11-20), with [100] along [1-100], in 63.3 Å² and 168 atoms; the film is strained by +2.7% and +0.8% in the plane and −0.2% along its normal", "values": {"valence_offset_eV": -0.43, "conduction_offset_eV": -3.14, "work_of_separation_J_per_m2": 0.46, "shortest_distance_across_A": 2.93, "interface_dipole_eV": 0.39, "alignment": "staggered (type II), with the lower conduction edge in ZrSe₃ and the higher valence edge in CuScO₂"}, "standard_errors": {"valence_offset_eV": 0.2, "conduction_offset_eV": 0.2, "interface_dipole_eV": 0.2}, "definitions": {"valence_offset_eV": "The film's valence edge less the substrate's.", "conduction_offset_eV": "The film's conduction edge less the substrate's.", "work_of_separation_J_per_m2": "The energy to part the interface into two relaxed slabs, with the film still strained.", "shortest_distance_across_A": "The shortest distance between an atom of the substrate and one of the film.", "interface_dipole_eV": "How far joining raises the film's levels against the substrate's, from where a common vacuum level puts them.", "standard_errors": "Rough allowances for tied endings, a field in a slab, charge in r²SCAN's bands or a semimetal's gap on the k-mesh. They aren't statistical, and leave out the method's own error."}, "search": ["the learned potential PET-MAD, with D3's dispersion, relaxed 32 placings, and has a work of separation of 0.58 J/m² for this one", "CuScO₂ ends, before relaxing and in one cell of its face, in Cu₂Sc₂O₄, Cu₂Sc₂O₄ at 1.6 Å", "ZrSe₃ ends, before relaxing and in one cell of its face, in Se₂, Zr at 1.7 Å, Se at 2.6 Å"], "other_endings": [], "bonding": "shortest distance across 2.93 Å (Se–Sc, the film's atom first); contacts within 1.17 times their covalent radii and 0.7 Å of both atoms' shortest: Se–Sc 3.2 per nm² at 2.93–2.95 Å", "structure": {"cell_A": [[5.564, 0.0, 0.0], [0.0, 11.378, 0.0], [0.0, 0.0, 60.48]], "symbols": "Cu Cu Sc Sc O O O O Cu Cu Sc Sc O O O O Cu Cu Sc Sc O O O O Cu Cu Sc Sc O O O O Cu Cu Sc Sc O O O O Cu Cu Sc Sc O O O O Cu Cu Sc Sc O O O O Cu Cu Sc Sc O O O O Cu Cu Sc Sc O O O O Cu Cu Sc Sc O O O O Cu Cu Sc Sc O O O O Cu Cu Sc Sc O O O O Se Se Zr Se Se Zr Se Se Se Se Zr Se Se Zr Se Se Se Se Zr Se Se Zr Se Se Se Se Zr Se Se Zr Se Se Se Se Zr Se Se Zr Se Se Se Se Zr Se Se Zr Se Se Se Se Zr Se Se Zr Se Se Se Se Zr Se Se Zr Se Se Se Se Zr Se Se Zr Se Se", "substrate_atoms": 96, "positions_from_the_learned_potential_A": [[1.07, 2.84, 7.71], [4.5, 8.53, 7.71], [2.78, 11.37, 7.69], [2.78, 5.68, 7.69], [1.07, 1.03, 7.57], [4.49, 10.33, 7.58], [4.49, 6.72, 7.57], [1.07, 4.65, 7.58], [3.66, 2.84, 9.17], [1.9, 8.53, 9.17], [5.56, 11.38, 9.0], [5.56, 5.69, 9.0], [3.71, 1.03, 9.12], [1.85, 10.35, 9.12], [1.85, 6.72, 9.12], [3.71, 4.66, 9.12], [0.94, 2.84, 10.69], [4.63, 8.53, 10.69], [2.78, 0.0, 10.76], [2.78, 5.69, 10.76], [0.93, 1.01, 10.71], [4.64, 10.36, 10.71], [4.63, 6.7, 10.71], [0.93, 4.67, 10.71], [3.71, 2.84, 12.3], [1.85, 8.53, 12.3], [5.56, 0.0, 12.3], [5.56, 5.69, 12.3], [3.71, 1.02, 12.3], [1.85, 10.36, 12.3], [1.85, 6.71, 12.3], [3.71, 4.67, 12.3], [0.93, 2.84, 13.91], [4.64, 8.53, 13.91], [2.78, 0.0, 13.91], [2.78, 5.69, 13.91], [0.93, 1.02, 13.91], [4.64, 10.36, 13.91], [4.64, 6.71, 13.91], [0.93, 4.67, 13.91], [3.71, 2.84, 15.52], [1.85, 8.53, 15.52], [5.56, 0.0, 15.52], [5.56, 5.69, 15.52], [3.71, 1.02, 15.52], [1.85, 10.36, 15.52], [1.85, 6.71, 15.52], [3.71, 4.67, 15.52], [0.93, 2.84, 17.12], [4.64, 8.53, 17.12], [2.78, 0.0, 17.12], [2.78, 5.69, 17.12], [0.93, 1.02, 17.12], [4.64, 10.36, 17.12], [4.64, 6.71, 17.12], [0.93, 4.67, 17.12], [3.71, 2.84, 18.73], [1.85, 8.53, 18.73], [5.56, 0.0, 18.73], [5.56, 5.69, 18.73], [3.71, 1.02, 18.73], [1.85, 10.36, 18.73], [1.85, 6.71, 18.73], [3.71, 4.67, 18.73], [0.92, 2.84, 20.32], [4.65, 8.53, 20.33], [2.78, 11.38, 20.35], [2.78, 5.69, 20.36], [0.93, 1.03, 20.31], [4.64, 10.35, 20.31], [4.64, 6.71, 20.31], [0.93, 4.66, 20.31], [3.74, 2.84, 21.93], [1.83, 8.53, 21.94], [0.01, 11.38, 21.9], [0.0, 5.68, 21.89], [3.72, 1.01, 21.91], [1.85, 10.36, 21.9], [1.85, 6.7, 21.91], [3.72, 4.66, 21.9], [0.86, 2.83, 23.48], [4.68, 8.52, 23.44], [2.78, 0.01, 23.63], [2.78, 5.66, 23.63], [0.91, 1.02, 23.53], [4.64, 10.34, 23.5], [4.64, 6.71, 23.51], [0.91, 4.65, 23.51], [3.83, 2.83, 24.93], [1.73, 8.52, 24.87], [5.55, 11.33, 25.0], [5.55, 5.7, 24.99], [3.86, 1.02, 25.02], [1.72, 10.31, 24.95], [1.72, 6.73, 24.96], [3.85, 4.63, 25.0], [3.42, 8.45, 52.9], [0.2, 8.43, 52.91], [4.59, 10.33, 51.28], [1.82, 10.33, 50.33], [4.6, 8.44, 49.31], [1.82, 8.44, 48.37], [0.64, 10.25, 46.75], [2.97, 10.42, 46.71], [4.72, 8.36, 43.49], [1.49, 8.52, 43.45], [0.31, 10.34, 41.83], [3.09, 10.33, 40.89], [0.3, 8.44, 39.86], [3.09, 8.44, 38.92], [1.91, 10.25, 37.3], [4.24, 10.42, 37.26], [0.42, 8.36, 34.04], [2.76, 8.52, 34.01], [1.58, 10.34, 32.38], [4.37, 10.34, 31.43], [1.58, 8.44, 30.41], [4.37, 8.44, 29.49], [3.14, 10.32, 27.95], [5.5, 10.37, 27.75], [3.42, 0.86, 52.9], [0.2, 0.84, 52.91], [4.59, 2.75, 51.28], [1.82, 2.75, 50.33], [4.6, 0.85, 49.31], [1.82, 0.85, 48.37], [0.64, 2.67, 46.75], [2.97, 2.83, 46.71], [4.72, 0.78, 43.49], [1.49, 0.94, 43.45], [0.31, 2.75, 41.83], [3.09, 2.75, 40.89], [0.3, 0.86, 39.86], [3.09, 0.85, 38.92], [1.91, 2.67, 37.3], [4.24, 2.83, 37.26], [0.42, 0.78, 34.04], [2.76, 0.94, 34.01], [1.58, 2.75, 32.38], [4.36, 2.75, 31.44], [1.57, 0.86, 30.41], [4.35, 0.87, 29.48], [3.17, 2.76, 27.88], [5.53, 2.74, 27.79], [3.42, 4.66, 52.9], [0.2, 4.64, 52.91], [4.59, 6.54, 51.28], [1.82, 6.54, 50.33], [4.6, 4.65, 49.31], [1.82, 4.64, 48.37], [0.64, 6.46, 46.75], [2.97, 6.62, 46.71], [4.72, 4.57, 43.49], [1.49, 4.73, 43.45], [0.31, 6.54, 41.83], [3.09, 6.54, 40.89], [0.3, 4.65, 39.86], [3.09, 4.64, 38.92], [1.91, 6.46, 37.3], [4.24, 6.62, 37.26], [0.42, 4.57, 34.04], [2.76, 4.73, 34.01], [1.58, 6.54, 32.38], [4.37, 6.54, 31.43], [1.57, 4.64, 30.41], [4.36, 4.63, 29.48], [3.16, 6.57, 27.94], [5.52, 6.5, 27.77]], "relaxed_positions_A": [[1.07, 2.84, 7.71], [4.5, 8.53, 7.71], [2.78, 11.37, 7.69], [2.78, 5.68, 7.69], [1.07, 1.03, 7.57], [4.49, 10.33, 7.58], [4.49, 6.72, 7.57], [1.07, 4.65, 7.58], [3.66, 2.84, 9.17], [1.9, 8.53, 9.17], [5.56, 11.38, 9.0], [5.56, 5.69, 9.0], [3.71, 1.03, 9.12], [1.85, 10.35, 9.12], [1.85, 6.72, 9.12], [3.71, 4.66, 9.12], [0.94, 2.84, 10.69], [4.63, 8.53, 10.69], [2.78, 0.0, 10.76], [2.78, 5.69, 10.76], [0.93, 1.01, 10.71], [4.64, 10.36, 10.71], [4.63, 6.7, 10.71], [0.93, 4.67, 10.71], [3.71, 2.84, 12.3], [1.85, 8.53, 12.3], [5.56, 0.0, 12.3], [5.56, 5.69, 12.3], [3.71, 1.02, 12.3], [1.85, 10.36, 12.3], [1.85, 6.71, 12.3], [3.71, 4.67, 12.3], [0.93, 2.84, 13.91], [4.64, 8.53, 13.91], [2.78, 0.0, 13.91], [2.78, 5.69, 13.91], [0.93, 1.02, 13.91], [4.64, 10.36, 13.91], [4.64, 6.71, 13.91], [0.93, 4.67, 13.91], [3.71, 2.84, 15.52], [1.85, 8.53, 15.52], [5.56, 0.0, 15.52], [5.56, 5.69, 15.52], [3.71, 1.02, 15.52], [1.85, 10.36, 15.52], [1.85, 6.71, 15.52], [3.71, 4.67, 15.52], [0.93, 2.84, 17.12], [4.64, 8.53, 17.12], [2.78, 0.0, 17.12], [2.78, 5.69, 17.12], [0.93, 1.02, 17.12], [4.64, 10.36, 17.12], [4.64, 6.71, 17.12], [0.93, 4.67, 17.12], [3.71, 2.84, 18.73], [1.85, 8.53, 18.73], [5.56, 0.0, 18.73], [5.56, 5.69, 18.73], [3.71, 1.02, 18.73], [1.85, 10.36, 18.73], [1.85, 6.71, 18.73], [3.71, 4.67, 18.73], [0.92, 2.84, 20.32], [4.65, 8.53, 20.33], [2.79, 11.37, 20.35], [2.78, 5.69, 20.35], [0.93, 1.02, 20.32], [4.64, 10.35, 20.32], [4.64, 6.71, 20.32], [0.93, 4.66, 20.32], [3.74, 2.84, 21.95], [1.84, 8.53, 21.96], [0.01, 11.38, 21.89], [0.01, 5.68, 21.89], [3.72, 1.02, 21.92], [1.85, 10.36, 21.92], [1.85, 6.7, 21.93], [3.72, 4.66, 21.92], [0.86, 2.83, 23.46], [4.69, 8.52, 23.45], [2.79, 0.02, 23.63], [2.79, 5.65, 23.63], [0.92, 1.02, 23.53], [4.64, 10.33, 23.5], [4.64, 6.72, 23.51], [0.92, 4.64, 23.52], [3.84, 2.83, 24.97], [1.73, 8.52, 24.9], [5.56, 11.32, 24.98], [5.56, 5.72, 24.98], [3.88, 1.02, 25.04], [1.74, 10.32, 24.99], [1.74, 6.73, 24.99], [3.88, 4.64, 25.03], [3.39, 8.46, 52.89], [0.17, 8.44, 52.9], [4.57, 10.34, 51.27], [1.79, 10.34, 50.32], [4.57, 8.45, 49.3], [1.79, 8.44, 48.36], [0.61, 10.26, 46.73], [2.94, 10.42, 46.69], [4.69, 8.37, 43.48], [1.46, 8.53, 43.44], [0.28, 10.34, 41.81], [3.06, 10.34, 40.88], [0.27, 8.45, 39.84], [3.06, 8.44, 38.91], [1.88, 10.26, 37.29], [4.21, 10.42, 37.25], [0.39, 8.37, 34.03], [2.73, 8.53, 33.99], [1.55, 10.34, 32.37], [4.34, 10.35, 31.44], [1.54, 8.45, 30.4], [4.33, 8.45, 29.49], [3.1, 10.33, 27.95], [5.46, 10.35, 27.76], [3.39, 0.87, 52.89], [0.17, 0.85, 52.9], [4.57, 2.76, 51.27], [1.79, 2.75, 50.32], [4.57, 0.86, 49.3], [1.79, 0.86, 48.36], [0.61, 2.68, 46.73], [2.94, 2.84, 46.69], [4.69, 0.78, 43.48], [1.46, 0.94, 43.44], [0.28, 2.76, 41.81], [3.06, 2.76, 40.88], [0.27, 0.86, 39.84], [3.06, 0.86, 38.91], [1.88, 2.68, 37.29], [4.21, 2.84, 37.25], [0.39, 0.78, 34.03], [2.73, 0.94, 33.99], [1.55, 2.76, 32.37], [4.33, 2.76, 31.45], [1.54, 0.87, 30.4], [4.32, 0.89, 29.46], [3.14, 2.77, 27.84], [5.51, 2.76, 27.81], [3.39, 4.66, 52.89], [0.17, 4.64, 52.9], [4.57, 6.55, 51.27], [1.79, 6.55, 50.32], [4.57, 4.65, 49.3], [1.79, 4.65, 48.36], [0.61, 6.47, 46.73], [2.94, 6.63, 46.69], [4.69, 4.58, 43.48], [1.46, 4.74, 43.44], [0.28, 6.55, 41.81], [3.06, 6.55, 40.88], [0.27, 4.66, 39.84], [3.06, 4.65, 38.91], [1.88, 6.47, 37.29], [4.21, 6.63, 37.25], [0.39, 4.58, 34.03], [2.73, 4.74, 33.99], [1.55, 6.55, 32.37], [4.34, 6.55, 31.44], [1.54, 4.65, 30.4], [4.32, 4.63, 29.47], [3.11, 6.57, 27.95], [5.48, 6.53, 27.79]], "largest_force_eV_per_A": 0.03}, "notes_on_the_results": {"warnings": ["The slab of CuScO₂ carries a field, by which its levels are put 0.14 eV higher at the interface than in its middle. The values are less sure for that.", "In r²SCAN's narrower gaps the two crystals' bands overlap, so charge that passes between them may make the offsets too small."]}, "run_times": ["structure search with the learned potential PET-MAD and D3 (168 atoms): 213 s on 16 vCPUs (AMD EPYC).", "r²SCAN+rVV10 potentials and edges of a bulk crystal in our DFT code, 2 runs (8 atoms): 4 to 10 s each on 16 vCPUs (AMD EPYC).", "HSE06 band edges of a bulk crystal in our DFT code, 2 runs (8 atoms): 6 to 9 s each on 16 vCPUs (AMD EPYC).", "r²SCAN+rVV10 relaxation of a slab in our DFT code, 3 runs (72 to 168 atoms): 89 to 896 s each on 16 vCPUs (AMD EPYC, Intel Xeon).", "r²SCAN+rVV10 single point of a slab in our DFT code, 3 runs (72 to 168 atoms): 40 to 366 s each on 16 vCPUs (AMD EPYC, Intel Xeon)."]}